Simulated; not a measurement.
{"material": "C2/c Cu₆Sn₅(100) on Pnma Ca₂Si(001)", "family": "metals on semiconductors and insulators", "design": {"substrate": "Ca2Si", "film": "Cu6Sn5", "fit": 1}, "method": "One abrupt interface between two stoichiometric slabs in vacuum, at 0 K, with the film strained to the substrate. Indices are on the axes of each space group's standard setting. Each crystal was relaxed beforehand in r²SCAN+rVV10 in VASP. The learned potential PET-MAD ranked its faces and endings, and with D3 chose the arrangement, and but for magnetic metals and some other magnets set the film's thinning and inner displacements and each slab's far face, which DFT holds as they are. r²SCAN+rVV10 in our DFT code (PAW, 480 eV, dipole correction) relaxed up to 6 Å on each side of the interface, and the same atoms of each slab alone, for up to three pairs of endings. The values are those of the pair with the highest work of separation less the cost of its two cuts, which is the potential's less what the bare slabs gain in DFT. Band edges are those of the unstrained bulk crystals in HSE06, plus any spin–orbit shift from r²SCAN in VASP, lined up by the atoms' potentials in each slab's middle, and followed to the interface along any field there.", "check_against_measurements": {"summary": "The barriers were compared with published measurements on 249 pairs, whatever face was measured and with a pair's two barriers related by its measured gap, and were 0.45 eV off for electrons and 0.53 for holes (root mean square), with the largest misses on wide gaps. Their differences between two substrates under one metal beat predicting none, though for electrons only narrowly without the gaps of over 5 eV, but those between two metals on one substrate didn't: they were 0.44 eV off against 0.38, though 70% of those measured at 0.2 eV or more had the right sign. The works were compared with those of 62 pairs, mostly from liquid drops on ceramics or glass and then raised by 28% (the median by which the solid metals' calculated surface energies exceed their liquids' measured surface tensions), and were 0.76 J/m² too high on average, most of all on nitrides, SiC and diamond, and their differences were worse than predicting none (1.04 against 0.54 J/m²). The dipole is unchecked. Where two metals' barriers were calculated to differ by 0.65 eV or more, the measured difference was typically a third of that, so a ranking of metals is the calculation's, and may not hold in real contacts. The 25 electron barriers that were calculated at 0.6 eV or less, with 1.5 eV or more for holes, were 0.5 eV too low on average. About a fifth of the library was added after this comparison: most of its magnets, ordered alloys and semimetals, every crystal of over 24 atoms, and those with Pr, Nd or a noble gas. Eleven electron barriers with those metals, seven of them Cr's, were then 0.77 eV off, or 0.43 without Cr on BN, which was 2.2 eV too low. Three more were stopped unfinished.", "properties": {"electron barrier": {"bar": "missed, with an error in a change of substrate of 0.63 eV, against a bar of 0.40 and 1.31 for predicting no change", "least_change_taken_as_resolved": "0.65 eV"}, "hole barrier": {"bar": "missed, with an error in a change of substrate of 0.80 eV, against a bar of 0.40 and 1.71 for predicting no change", "least_change_taken_as_resolved": "0.8 eV"}}, "failed": {"a barrier's change between two metals on one substrate": "an error of 0.44 eV, against a bar of 0.40 and 0.38 for predicting no change", "work of separation": "an error in a change of 1.04 J/m², against a bar of 0.45 and 0.54 for predicting no change"}}, "known_limit": "Against measurements of liquid metals on crystals with a gap, this method's works of separation did worse than predicting no change. They are those of ideal, clean faces, and can be many times the measured ones, above all on diamond, SiC and nitrides.", "warnings": ["Nothing tests whether the two crystals would react, or whether this interface could be grown. Other faces, endings or oxygen contents can give very different values."], "caution": "Some of these results are doubtful; see the notes after them.", "substrate": {"formula": "Ca2Si", "space_group": "Pnma", "lattice_lengths_A": [7.59, 4.809, 8.998], "face": "(001)", "cells_in_the_ending": 1, "outer_planes_before_relaxing": "Ca, CaSi at 0.8 Å, CaSi at 2.4 Å", "hse06_gap_eV": 0.68, "r2scan_rvv10_gap_without_spin_orbit_coupling_eV": 0.5, "spin_orbit_coupling_included": false, "bare_ionisation_energy_eV": 2.78, "bare_electron_affinity_eV": 2.1}, "film": {"formula": "Cu6Sn5", "space_group": "C2/c", "lattice_lengths_A": [10.944, 7.237, 9.824], "face": "(100)", "cells_in_the_ending": 1, "outer_planes_before_relaxing": "Cu₂Sn₂, Cu₂Sn₂ at 1.2 Å, Cu₄Sn₂ at 2.3 Å", "note": "The lattice lengths are the unstrained crystal's, and the bare levels the strained film's.", "bare_work_function_eV": 4.64}, "fit": "1 cell of Cu₆Sn₅(100) on 2 of Ca₂Si(001), with [010] along [100], in 73.0 Å² and 126 atoms; the film is strained by +4.9% and −2.1% in the plane and −0.8% along its normal", "values": {"electron_barrier_eV": 0.64, "hole_barrier_eV": 0.04, "work_of_separation_J_per_m2": 1.76, "shortest_distance_across_A": 2.31, "interface_dipole_eV": 1.89}, "standard_errors": {"electron_barrier_eV": 0.2, "hole_barrier_eV": 0.2, "interface_dipole_eV": 0.2}, "definitions": {"electron_barrier_eV": "The substrate's conduction edge less the Fermi level.", "hole_barrier_eV": "The Fermi level less the substrate's valence edge.", "work_of_separation_J_per_m2": "The energy to part the interface into two relaxed slabs, with the film still strained.", "shortest_distance_across_A": "The shortest distance between an atom of the substrate and one of the film.", "interface_dipole_eV": "How far joining raises the film's levels against the substrate's, from where a common vacuum level puts them.", "standard_errors": "Rough allowances for tied endings, a field in a slab, charge in r²SCAN's bands or a semimetal's gap on the k-mesh. They aren't statistical, and leave out the method's own error."}, "search": ["the learned potential PET-MAD, with D3's dispersion, relaxed 30 placings of 3 pairs of endings, and has a work of separation of 1.95 J/m² for this one", "Ca₂Si ends, before relaxing and in one cell of its face, in Ca, CaSi at 0.8 Å, CaSi at 2.4 Å", "Cu₆Sn₅ ends, before relaxing and in one cell of its face, in Cu₂Sn₂, Cu₂Sn₂ at 1.2 Å, Cu₄Sn₂ at 2.3 Å"], "other_endings": ["in the same DFT with Cu₆Sn₅ ending in Cu₂Sn₂, Cu₂Sn₂ at 1.1 Å, Cu₂Sn₂ at 2.2 Å, which ranks 0.05 J/m² behind: electron barrier 0.63 eV, hole barrier 0.05 eV, dipole +1.82 eV and work of separation 1.71 J/m² (its joined cell's furthest atom, of Ca, moved 0.49 Å; less sure, for charge in r²SCAN's own bands)", "in the same DFT with Cu₆Sn₅ ending in Cu₂Sn₂, Cu₄Sn₂ at 1.2 Å, Cu₂Sn₂ at 2.3 Å, which ranks 0.19 J/m² behind: electron barrier 0.53 eV, hole barrier 0.15 eV, dipole +1.90 eV and work of separation 1.57 J/m² (its joined cell's furthest atom, of Sn, moved 0.58 Å)"], "bonding": "shortest distance across 2.31 Å (Cu–Si, the film's atom first); contacts within 1.17 times their covalent radii and 0.7 Å of both atoms' shortest: Cu–Si 2.7 per nm² at 2.31–2.37 Å, Sn–Si 1.4 per nm² at 2.88 Å, Cu–Ca 4.1 per nm² at 2.89–3.48 Å, Sn–Ca 19.2 per nm² at 3.16–3.64 Å", "structure": {"cell_A": [[0.0, 7.59, 0.0], [-9.618, 0.0, 0.0], [0.0, 0.0, 50.4]], "symbols": "Ca Si Ca Ca Si Ca Ca Si Ca Ca Si Ca Ca Si Ca Ca Si Ca Ca Si Ca Ca Si Ca Ca Si Ca Ca Si Ca Ca Si Ca Ca Si Ca Ca Si Ca Ca Si Ca Ca Si Ca Ca Si Ca Ca Si Ca Ca Si Ca Ca Si Ca Ca Si Ca Sn Sn Cu Cu Sn Sn Cu Cu Cu Cu Cu Cu Sn Sn Cu Cu Sn Sn Cu Cu Sn Sn Sn Sn Cu Cu Sn Sn Cu Cu Cu Cu Cu Cu Sn Sn Cu Cu Sn Sn Cu Cu Sn Sn Sn Sn Cu Cu Sn Sn Cu Cu Cu Cu Cu Cu Sn Sn Cu Cu Sn Sn Cu Cu Sn Sn", "substrate_atoms": 60, "positions_from_the_learned_potential_A": [[-1.2, 3.54, 6.55], [-3.61, 1.94, 7.18], [-3.62, 6.58, 7.2], [-1.2, 1.07, 8.67], [-1.21, 5.68, 8.82], [-3.61, 3.68, 9.57], [-3.6, 7.48, 10.84], [-1.2, 1.92, 11.52], [-1.2, 4.97, 11.78], [-3.61, 2.62, 13.13], [-3.61, 5.67, 13.39], [-1.2, 0.15, 14.06], [-1.2, 3.94, 15.34], [-3.61, 1.87, 16.01], [-3.61, 6.42, 16.27], [-1.2, 1.17, 17.63], [-1.2, 5.72, 17.89], [-3.61, 3.65, 18.56], [-3.61, 7.44, 19.84], [-1.2, 1.92, 20.51], [-1.2, 4.97, 20.77], [-3.61, 2.62, 22.13], [-3.61, 5.67, 22.39], [-1.19, 0.19, 23.04], [-1.21, 3.77, 24.27], [-3.57, 1.86, 24.98], [-3.42, 6.46, 25.4], [-1.03, 1.47, 26.94], [-1.21, 4.92, 26.93], [-3.98, 3.77, 27.54], [-6.01, 3.54, 6.55], [-8.42, 1.94, 7.18], [-8.42, 6.58, 7.2], [-6.01, 1.07, 8.67], [-6.02, 5.68, 8.82], [-8.42, 3.68, 9.57], [-8.41, 7.48, 10.84], [-6.01, 1.92, 11.52], [-6.01, 4.97, 11.78], [-8.42, 2.62, 13.13], [-8.42, 5.67, 13.39], [-6.01, 0.15, 14.06], [-6.01, 3.94, 15.34], [-8.42, 1.87, 16.01], [-8.42, 6.42, 16.27], [-6.01, 1.17, 17.63], [-6.01, 5.72, 17.89], [-8.42, 3.65, 18.56], [-8.42, 7.44, 19.84], [-6.01, 1.92, 20.51], [-6.01, 4.97, 20.77], [-8.42, 2.62, 22.13], [-8.42, 5.67, 22.39], [-6.01, 0.07, 23.14], [-6.02, 3.91, 24.28], [-8.45, 1.78, 24.89], [-8.59, 6.38, 25.36], [-6.06, 1.08, 26.53], [-5.99, 5.67, 26.55], [-8.04, 4.16, 28.06], [-7.99, 7.37, 43.85], [-3.18, 5.08, 43.85], [-0.65, 6.0, 43.57], [-5.46, 6.43, 43.57], [-4.65, 1.32, 42.93], [-9.45, 3.52, 42.94], [-7.26, 2.12, 42.63], [-2.45, 2.73, 42.63], [-8.88, 6.13, 41.55], [-4.08, 6.3, 41.55], [-1.68, 4.99, 41.54], [-6.49, 7.44, 41.53], [-1.76, 0.16, 41.89], [-6.57, 4.68, 41.89], [-1.06, 2.59, 40.57], [-5.87, 2.25, 40.57], [-3.71, 3.77, 40.49], [-8.51, 1.08, 40.49], [-7.46, 6.13, 39.54], [-2.65, 6.3, 39.54], [-0.25, 4.95, 39.33], [-5.06, 7.48, 39.34], [-7.01, 3.65, 38.6], [-2.2, 1.2, 38.6], [-9.4, 2.46, 38.37], [-4.59, 2.38, 38.38], [-3.67, 4.94, 37.47], [-8.49, 7.49, 37.47], [-6.25, 6.03, 37.37], [-1.43, 6.4, 37.37], [-8.03, 2.42, 36.29], [-3.22, 2.42, 36.29], [-0.82, 1.21, 36.29], [-5.63, 3.63, 36.29], [-0.83, 3.93, 36.29], [-5.63, 0.91, 36.29], [-0.21, 6.4, 35.21], [-5.02, 6.03, 35.21], [-2.78, 7.49, 35.12], [-7.57, 4.95, 35.11], [-6.67, 2.38, 34.21], [-1.86, 2.46, 34.21], [-9.06, 1.19, 33.99], [-4.26, 3.65, 33.98], [-6.23, 7.44, 33.21], [-1.41, 4.95, 33.24], [-8.57, 6.22, 33.02], [-3.82, 6.13, 32.99], [-2.86, 1.03, 32.22], [-7.59, 3.68, 32.02], [-5.34, 2.23, 32.07], [-0.6, 2.62, 32.06], [-7.23, 6.16, 30.86], [-2.43, 6.16, 30.94], [-9.6, 4.98, 30.99], [-4.9, 7.52, 30.93], [-0.17, 0.04, 31.11], [-4.83, 4.81, 30.76], [-8.86, 2.24, 30.05], [-3.69, 2.43, 30.16], [-1.45, 3.56, 29.44], [-6.25, 1.86, 29.59], [-5.78, 6.46, 28.77], [-1.07, 6.22, 28.85], [-8.28, 7.44, 28.62], [-3.34, 0.03, 28.76]], "relaxed_positions_A": [[-1.2, 3.54, 6.55], [-3.61, 1.94, 7.18], [-3.62, 6.58, 7.2], [-1.2, 1.07, 8.67], [-1.21, 5.68, 8.82], [-3.61, 3.68, 9.57], [-3.6, 7.48, 10.84], [-1.2, 1.92, 11.52], [-1.2, 4.97, 11.78], [-3.61, 2.62, 13.13], [-3.61, 5.67, 13.39], [-1.2, 0.15, 14.06], [-1.2, 3.94, 15.34], [-3.61, 1.87, 16.01], [-3.61, 6.42, 16.27], [-1.2, 1.17, 17.63], [-1.2, 5.72, 17.89], [-3.61, 3.65, 18.56], [-3.61, 7.44, 19.84], [-1.2, 1.92, 20.51], [-1.2, 4.97, 20.77], [-3.61, 2.62, 22.13], [-3.61, 5.67, 22.39], [-1.19, 0.18, 23.02], [-1.21, 3.77, 24.26], [-3.57, 1.85, 24.99], [-3.43, 6.46, 25.38], [-1.07, 1.47, 26.94], [-1.23, 4.94, 26.92], [-4.0, 3.77, 27.55], [-6.01, 3.54, 6.55], [-8.42, 1.94, 7.18], [-8.42, 6.58, 7.2], [-6.01, 1.07, 8.67], [-6.02, 5.68, 8.82], [-8.42, 3.68, 9.57], [-8.41, 7.48, 10.84], [-6.01, 1.92, 11.52], [-6.01, 4.97, 11.78], [-8.42, 2.62, 13.13], [-8.42, 5.67, 13.39], [-6.01, 0.15, 14.06], [-6.01, 3.94, 15.34], [-8.42, 1.87, 16.01], [-8.42, 6.42, 16.27], [-6.01, 1.17, 17.63], [-6.01, 5.72, 17.89], [-8.42, 3.65, 18.56], [-8.42, 7.44, 19.84], [-6.01, 1.92, 20.51], [-6.01, 4.97, 20.77], [-8.42, 2.62, 22.13], [-8.42, 5.67, 22.39], [-6.02, 0.08, 23.13], [-6.03, 3.93, 24.27], [-8.45, 1.8, 24.93], [-8.61, 6.39, 25.36], [-6.03, 1.08, 26.53], [-6.01, 5.69, 26.57], [-8.06, 4.11, 28.0], [-7.98, 7.39, 43.85], [-3.17, 5.09, 43.85], [-0.64, 6.02, 43.58], [-5.45, 6.44, 43.57], [-4.64, 1.33, 42.94], [-9.44, 3.54, 42.94], [-7.25, 2.13, 42.63], [-2.44, 2.74, 42.63], [-8.87, 6.15, 41.56], [-4.07, 6.31, 41.55], [-1.67, 5.01, 41.54], [-6.48, 7.45, 41.54], [-1.75, 0.17, 41.89], [-6.56, 4.69, 41.89], [-1.05, 2.6, 40.58], [-5.86, 2.26, 40.57], [-3.7, 3.78, 40.49], [-8.5, 1.09, 40.49], [-7.45, 6.14, 39.54], [-2.64, 6.32, 39.54], [-0.24, 4.97, 39.34], [-5.05, 7.49, 39.34], [-7.0, 3.66, 38.6], [-2.19, 1.21, 38.6], [-9.39, 2.47, 38.37], [-4.58, 2.4, 38.38], [-3.66, 4.95, 37.47], [-8.48, 7.5, 37.47], [-6.23, 6.04, 37.37], [-1.42, 6.42, 37.38], [-8.02, 2.43, 36.29], [-3.21, 2.43, 36.29], [-0.81, 1.22, 36.29], [-5.62, 3.64, 36.3], [-0.82, 3.94, 36.29], [-5.62, 0.92, 36.3], [-0.2, 6.41, 35.21], [-5.01, 6.04, 35.21], [-2.77, 7.5, 35.12], [-7.56, 4.96, 35.12], [-6.66, 2.4, 34.21], [-1.85, 2.47, 34.21], [-9.05, 1.2, 33.99], [-4.25, 3.66, 33.99], [-6.2, 7.44, 33.21], [-1.39, 4.97, 33.26], [-8.56, 6.24, 33.02], [-3.81, 6.15, 32.99], [-2.83, 1.04, 32.22], [-7.6, 3.68, 32.05], [-5.34, 2.22, 32.08], [-0.6, 2.66, 32.06], [-7.23, 6.13, 30.86], [-2.4, 6.15, 30.94], [-9.59, 5.0, 30.99], [-4.87, 7.53, 30.94], [-0.17, 0.05, 31.12], [-4.82, 4.82, 30.8], [-8.83, 2.24, 30.07], [-3.68, 2.46, 30.17], [-1.42, 3.54, 29.44], [-6.22, 1.84, 29.59], [-5.79, 6.45, 28.8], [-1.04, 6.2, 28.85], [-8.27, 7.44, 28.6], [-3.35, -0.01, 28.74]], "largest_force_eV_per_A": 0.045}, "notes_on_the_results": {"warnings": ["The Fermi level has reached r²SCAN's own valence band, whose carriers hold it back, so the barriers are less sure. The edges are read just behind the relaxed atoms.", "The joined cell has rearranged, moving an atom of Sn in Cu₆Sn₅ by 2.4 Å, and another search could end elsewhere."]}, "run_times": ["structure search with the learned potential PET-MAD and D3 (126 atoms): 278 s on 16 vCPUs (AMD EPYC).", "r²SCAN+rVV10 potentials and edges of a bulk crystal in our DFT code (12 atoms): 7 s on 16 vCPUs (AMD EPYC).", "HSE06 band edges of a bulk crystal in our DFT code (12 atoms): 19 s on 16 vCPUs (Intel Xeon).", "r²SCAN+rVV10 relaxation of a slab in our DFT code, 7 runs (60 to 126 atoms): 43 to 508 s each on 16 vCPUs (AMD EPYC, Intel Xeon).", "r²SCAN+rVV10 single point of a slab in our DFT code, 7 runs (60 to 126 atoms): 74 to 602 s each on 16 vCPUs (AMD EPYC, Intel Xeon)."]}